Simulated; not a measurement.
{"property": "ideal shear strength", "host": "TaSi2", "host_structure": "C40", "load": "shear on (0 0 0 1) along [0 1 -1 0]", "series": ["Ideal strengths of C40 TaSi2", "The ideal strength of C40 crystals in shear on (0 0 0 1) along [0 1 -1 0]"], "definition": "The crystal's (0 0 0 1) planes, whose normal is z, are sheared evenly towards [0 1 -1 0], which is x, with its atoms and the other five stresses relaxed. The ideal strength is the first peak of the true stress against the engineering strain, along a path that keeps the cell's periodicity and the symmetry that the load leaves. It is an upper bound for a crystal with no defects, and real ones usually fail far below it.", "method": "r²SCAN, PBEsol and RPBE each relaxed the crystal and followed its own path, in VASP 6.6.1 (a patched build), in a cell of 9 atoms with 972 k-points and Methfessel–Paxton smearing of 0.2 eV. All values are from plane waves to 600 eV and the PAW datasets Ta_sv_GW and Si. Stresses were corrected for the basis's Pulay stress. An optimiser of ours relaxed whatever the load's symmetry leaves free, until what was left should change the stress by about 1% or 0.02 GPa, though a point, even the peak, can be some 6% high where the crystal is about to give way. The highest point was then nudged, within that symmetry, and relaxed again more tightly. A fall of under 2% or 0.12 GPa isn't counted as a peak. The peak is the highest calculated point, so its strain can be off by half a step, and its stress can be about 2% low. The runs had no spin, and at the highest stress a start from parallel moments found no lower state. r²SCAN's path was tested near its highest stress, and further back if it was unstable there. The test took the phonons by finite displacements (Phonopy), at Γ alone, and long waves in every direction from the elastic constants under that stress. It misses instabilities at other wavevectors, and any that has healed by that strain. Wavevectors are in the conventional cell's reciprocal vectors. There is no spin–orbit coupling, zero-point motion or temperature.", "known_errors": "On the cases calculated so far, the main method missed its check against published measurements, most of them taken from abstracts or at second hand: a crystal's lowest limit in shear differed from the stress at an indenter's first pop-in by 38% (1.9 GPa) at the median of 22 crystals, and was the higher in 12, and the order was right in 83% of the pairs whose measurements differ by over 30%. In a sample of cases, a finer k-mesh with less smearing moved most peaks by under 1%, but several metals' by up to 7%. Where a curve pauses, the mesh can also decide whether that pause counts as the first peak, and so change the value severalfold. Single points in a second code, our DFT code, on the same structures gave most peak stresses within 2%, and all over 1 GPa within 6%. A metal's first slope is less certain than its peak. ", "peak_stress_GPa": {"r2SCAN": 21.9, "PBEsol": 20.5, "RPBE": 18.8}, "agreement": "The methods span 3.1 GPa, or 15% of their mean size.", "strain_at_the_peak_percent": {"r2SCAN": 19.2, "PBEsol": 18.7, "RPBE": 18.5}, "how_the_path_ends": {"r2SCAN, PBEsol and RPBE": "The stress passes through a smooth peak."}, "earlier_instability": "In r²SCAN no tested phonon or long wave is clearly unstable at a strain of 17.5%, where the stress is 98% of its highest.", "peak_stress_over_modulus_under_this_load_r2SCAN": 0.146, "unstrained_crystal": {"space_group": "P6_222 (180)", "conventional_cell_to_which_the_indices_refer": {"r2SCAN": {"a_ang": 4.777, "c_ang": 6.555, "gamma": 120.0}, "PBEsol": {"a_ang": 4.762, "c_ang": 6.559, "gamma": 120.0}, "RPBE": {"a_ang": 4.826, "c_ang": 6.623, "gamma": 120.0}}, "modulus_under_this_load_from_the_elastic_constants_r2SCAN_GPa": 151, "the_same_from_a_parabola_through_the_path's_first_three_points_r2SCAN_GPa": 151, "structure_r2SCAN": {"cell_ang": [[0.0, -4.777, 0.0], [4.137, 2.389, 0.0], [0.0, 0.0, 6.555]], "atoms_ang": ["Ta 0.000 -2.389 3.278", "Ta 2.069 1.194 1.093", "Ta 2.069 -1.194 5.463", "Si 1.310 0.000 3.278", "Si 3.483 -1.255 1.093", "Si 3.483 1.255 5.463", "Si 2.828 -2.389 3.278", "Si 0.655 -1.134 1.093", "Si 0.655 -3.643 5.463"]}}, "path_r2SCAN": {"columns": ["strain_percent", "stress_GPa", "energy_meV_per_atom", "volume_change_percent", "strain_along_z_percent", "the_Si–Si_bond_that_stretches_most_ang"], "rows": ["0.0 | 0.0 | 0.0 | 0.0 | 0.0 | 2.547", "1.4 | 2.11 | 1.3 | 0.0 | 0.0 | 2.553", "3.5 | 5.24 | 8.3 | 0.0 | 0.1 | 2.564", "7.0 | 10.3 | 32.7 | 0.1 | 0.3 | 2.586", "10.5 | 14.9 | 72.5 | 0.2 | 0.6 | 2.617", "14.0 | 18.8 | 125.5 | 0.5 | 1.0 | 2.654", "17.5 | 21.5 | 188.5 | 0.8 | 1.7 | 2.703", "18.8 | 21.9 | 212.5 | 1.0 | 1.9 | 2.731", "19.2 | 21.9 | 221.2 | 1.1 | 1.9 | 2.751", "20.1 | 21.4 | 236.6 | 1.2 | 1.9 | 2.783", "21.0 | 20.6 | 251.2 | 1.4 | 2.0 | 2.825"]}, "tests_of_stability_r2SCAN": {"columns": ["strain_percent", "lowest_phonon", "stiffness_of_the_softest_long_wave_GPa"], "rows": ["17.5 | 2.40 THz at Γ | 54.3"]}, "path_PBEsol_strain_percent_and_stress_GPa": "0.0 0.0; 1.4 1.97; 3.5 4.89; 7.0 9.62; 10.5 14.0; 14.0 17.6; 17.5 20.2; 18.7 20.5; 19.8 20.5; 21.0 19.7", "path_RPBE_strain_percent_and_stress_GPa": "0.0 0.0; 1.4 1.86; 3.5 4.62; 7.0 9.05; 10.5 13.1; 14.0 16.4; 17.5 18.7; 18.5 18.8; 19.2 18.8; 20.1 18.2; 21.0 17.7", "at_the_highest_stress_r2SCAN": {"space_group": "C2 (5)", "stresses_xx_yy_zz_yz_xz_xy_GPa_tension_positive": [-0.01, 0.0, 0.01, 0.0, 21.9, 0.0], "bonds_in_the_cell_with_their_lengths_unstrained_and_here_ang": ["2 Si–Si: 2.55 to 2.75", "1 Si–Si: 2.55 to 2.74", "2 Ta–Si: 2.60 to 2.76", "2 Ta–Si: 2.60 to 2.75", "1 Si–Si: 2.62 to 2.76", "2 Ta–Si: 2.60 to 2.73", "2 Ta–Si: 2.60 to 2.64", "11 more sets", "2 Si–Si: 2.83 to 2.77", "2 Si–Si: 2.83 to 2.74", "2 Ta–Si: 2.60 to 2.51"], "new_neighbours_ang": ["2 Si–Si: 2.84", "2 Ta–Ta: 2.95"], "structure": {"cell_ang": [[0.0, -4.724, 0.0], [4.149, 2.362, 0.0], [1.262, 0.0, 6.681]], "atoms_ang": ["Ta 0.631 -2.442 3.341", "Ta 2.180 1.212 1.075", "Ta 3.230 -1.151 5.607", "Si 2.013 -0.082 3.367", "Si 3.617 -1.178 1.129", "Si 4.644 1.269 5.549", "Si 3.398 -2.444 3.314", "Si 0.767 -1.093 1.132", "Si 1.794 -3.540 5.553"]}}, "run_times": ["r²SCAN relaxation of the crystal, in VASP (9 atoms): 604 s on 32 vCPUs (AMD EPYC).", "r²SCAN relaxations along the path, in VASP, 2 runs (9 atoms): 830 to 1,339 s each on 32 vCPUs (AMD EPYC).", "r²SCAN single point at the peak, and a trial of moments, in VASP (9 atoms): 391 s on 32 vCPUs (Intel Xeon).", "r²SCAN phonons and stiffness of the unstrained crystal, in VASP (36 atoms): 4,470 s on 32 vCPUs (AMD EPYC).", "r²SCAN phonons and stiffness of the strained crystal, in VASP (9 atoms): 3,674 s on 32 vCPUs (AMD EPYC).", "PBEsol relaxation of the crystal, in VASP (9 atoms): 117 s on 32 vCPUs (AMD EPYC).", "PBEsol relaxations along the path, in VASP (9 atoms): 1,143 s on 32 vCPUs (AMD EPYC).", "RPBE relaxation of the crystal, in VASP (9 atoms): 113 s on 32 vCPUs (Intel Xeon).", "RPBE relaxations along the path, in VASP (9 atoms): 1,288 s on 32 vCPUs (AMD EPYC)."]}